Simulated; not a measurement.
{"series": "On chlorides, heavier halides and chlorinated surfaces, a metal atom takes 1 PEt₃", "what_changes": "the surface", "about": "These values are gathered from the members' own records, and the series may have further members that aren't given here. A pair of members is compared in the methods that have both. The methods disagree on it if two put it in opposite orders, each by more than any stated margin, and it's otherwise too close to tell if one is within that margin. Signs are counted likewise. A percentage is null where the mean size is within the margin. Agreement between methods doesn't show that they're right.", "quantities": [{"quantity": "the energy to take up the last ligand, in eV"}, {"quantity": "the energy for the atom to leave with its ligands, in eV"}, {"quantity": "the energy of the whole removal from this site, in eV"}, {"quantity": "the energy of the whole removal from the bulk crystal, in eV", "methods_and_checks": ["A model of a step in thermal atomic layer etching. Materials and reagents are varied systematically, so this pair needn't be a known or workable etch. Each value is the energy of its equation's right side less the left, so a large positive one is a very unfavourable step. What isn't in square brackets is a gas. Each gas is the one written molecule, though some would condense or form dimers, as those of Al and Ga do strongly. Plane-wave PAW DFT, with no zero-point terms. Learned potentials proposed the structures, r²SCAN+rVV10 converged them, and any other method is a single point on those. RPBE has no dispersion term, so can put a state that dispersion binds, as it does a large adsorbed molecule, far too high. This sort of step hasn't been checked against measurements on surfaces. With two or more ligands on the atom, one search alone can miss a far lower form. "], "members": [{"member": "CoCl₂(10-14)", "note": "[Co's share of the crystal] + PEt₃ → CoCl₂(PEt₃). In r²SCAN+rVV10 another spin of CoCl₂(PEt₃) lies within 0.3 eV, which the other methods didn't calculate and may prefer. It doesn't depend on the face.", "r²SCAN+rVV10": 0.63, "HSE06-D3(BJ)": 0.78, "rev-vdW-DF2": 0.33, "RPBE": -0.42, "ωB97M-V": 0.94}, {"member": "CoCl₂(10-14) with one added CoCl₂ unit", "note": "[Co's share of the crystal] + PEt₃ → CoCl₂(PEt₃). In r²SCAN+rVV10 another spin of CoCl₂(PEt₃) lies within 0.3 eV, which the other methods didn't calculate and may prefer. It doesn't depend on the face.", "r²SCAN+rVV10": 0.63, "HSE06-D3(BJ)": 0.78, "rev-vdW-DF2": 0.33, "RPBE": -0.42, "ωB97M-V": 0.94}, {"member": "CuCl(110)", "note": "[Cu's share of the crystal] + PEt₃ → CuCl(PEt₃). It doesn't depend on the face. Its own record lists a doubt.", "r²SCAN+rVV10": -0.1, "HSE06-D3(BJ)": 0.12, "rev-vdW-DF2": -0.26, "RPBE": -0.84, "ωB97M-V": 0.03}, {"member": "CuCl₂(001)", "note": "[Cu's share of the crystal] + PEt₃ → CuCl₂(PEt₃). It doesn't depend on the face.", "r²SCAN+rVV10": -0.09, "HSE06-D3(BJ)": 0.06, "rev-vdW-DF2": -0.26, "RPBE": -0.88}, {"member": "LaCl₃(10-10)", "note": "[La's share of the crystal] + PEt₃ → LaCl₃(PEt₃). It doesn't depend on the face.", "r²SCAN+rVV10": 2.13, "HSE06-D3(BJ)": 2.2, "rev-vdW-DF2": 1.91, "RPBE": 0.65, "ωB97M-V": 2.44}, {"member": "MgCl₂(10-14)", "note": "[Mg's share of the crystal] + PEt₃ → MgCl₂(PEt₃). It doesn't depend on the face.", "r²SCAN+rVV10": 1.41, "HSE06-D3(BJ)": 1.43, "rev-vdW-DF2": 1.25, "RPBE": 0.58, "ωB97M-V": 1.49}, {"member": "MnCl₂(10-14)", "note": "[Mn's share of the crystal] + PEt₃ → MnCl₂(PEt₃). It doesn't depend on the face.", "r²SCAN+rVV10": 1.02, "HSE06-D3(BJ)": 1.1, "rev-vdW-DF2": 0.73, "RPBE": -0.01, "ωB97M-V": 1.22}, {"member": "NiCl₂(10-14)", "note": "[Ni's share of the crystal] + PEt₃ → NiCl₂(PEt₃). In r²SCAN+rVV10 another spin of NiCl₂(PEt₃) lies within 0.3 eV, which the other methods didn't calculate and may prefer. The Ni ion's spin changes, on which methods differ much. It doesn't depend on the face. Its own record lists a doubt.", "r²SCAN+rVV10": 0.77, "HSE06-D3(BJ)": 1.02, "rev-vdW-DF2": -0.02, "RPBE": -0.52, "ωB97M-V": 1.17}, {"member": "NiCl₂(10-14) with one added NiCl₂ unit", "note": "[Ni's share of the crystal] + PEt₃ → NiCl₂(PEt₃). In r²SCAN+rVV10 another spin of NiCl₂(PEt₃) lies within 0.3 eV, which the other methods didn't calculate and may prefer. The Ni ion's spin changes, on which methods differ much. It doesn't depend on the face. Its own record lists a doubt.", "r²SCAN+rVV10": 0.77, "HSE06-D3(BJ)": 1.02, "rev-vdW-DF2": -0.02, "RPBE": -0.52, "ωB97M-V": 1.17}, {"member": "α-PdCl₂(110)", "note": "[Pd's share of the crystal] + PEt₃ → PdCl₂(PEt₃). It doesn't depend on the face.", "r²SCAN+rVV10": -0.49, "rev-vdW-DF2": -0.53, "RPBE": -1.15}, {"member": "δ-ZnCl₂(100)", "note": "[Zn's share of the crystal] + PEt₃ → ZnCl₂(PEt₃). It doesn't depend on the face.", "r²SCAN+rVV10": 0.31, "HSE06-D3(BJ)": 0.34, "rev-vdW-DF2": 0.21, "RPBE": -0.35, "ωB97M-V": 0.4}]}]}